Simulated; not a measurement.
{"material": "P4₂/mnm ZnF₂(101) on Fm-3m CrN(100)", "family": "junctions of semiconductors and insulators", "design": {"substrate": "CrN", "film": "ZnF2", "fit": 1}, "method": "One abrupt interface between two stoichiometric slabs in vacuum, at 0 K, with the film strained to the substrate. Indices are on the axes of each space group's standard setting. Each crystal was relaxed beforehand in r²SCAN+rVV10 in VASP. The learned potential PET-MAD ranked its faces and endings, and with D3 chose the arrangement, and but for magnetic metals and some other magnets set the film's thinning and inner displacements and each slab's far face, which DFT holds as they are. r²SCAN+rVV10 in our DFT code (PAW, 480 eV, dipole correction) relaxed up to 6 Å on each side of the interface, and the same atoms of each slab alone, for up to three pairs of endings. The values are those of the pair with the highest work of separation less the cost of its two cuts, which is the potential's less what the bare slabs gain in DFT. Band edges are those of the unstrained bulk crystals in HSE06, plus any spin–orbit shift from r²SCAN in VASP, lined up by the atoms' potentials in each slab's middle, and followed to the interface along any field there.", "check_against_measurements": {"summary": "The valence offsets were compared with published measurements on 103 pairs, whatever face was measured, and the conduction offsets on 40, many of them derived from measured gaps. They were 0.91 and 0.93 eV off (root mean square). Half of the valence offsets were within 0.38 eV, but 19 missed by over 1 eV, and the worst by 3.9 eV. Sorted afterwards, those with a face that is said to be made neutral by a partly filled plane, or with a warning of a field, did no better than predicting no change, and those with a gap of over 6 eV were about 1.2 eV off. The work and the dipole are unchecked. About a fifth of the library was added after this comparison: most of its magnets, ordered alloys and semimetals, every crystal of over 24 atoms, and those with Pr, Nd or a noble gas.", "properties": {"valence offset": {"bar": "missed, with a mean error in a change of 0.92 eV, against a bar of 0.35 and 1.76 for predicting no change", "least_change_taken_as_resolved": "0.95 eV"}, "conduction offset": {"bar": "missed, with a mean error in a change of 0.70 eV, against a bar of 0.35 and 1.42 for predicting no change", "least_change_taken_as_resolved": "0.95 eV"}}}, "known_limit": "Our DFT code often warns that a k-mesh, which is shifted off Γ, lacks the crystal's symmetry. For 107 bulk crystals with that warning, the HSE06 gaps were within 0.1 eV of VASP's. Its effect on the slabs is untested.", "warnings": ["Real CrN has another antiferromagnetic order than this one.", "HSE06 can miss a magnet's gap by over 1 eV. It makes those of iron(III)'s and chromium(III)'s oxides too wide, and those of manganese(II)'s compounds too narrow.", "Nothing tests how far the two crystals would react in time, or whether this interface could be grown. Other faces, endings or oxygen contents can give very different values."], "caution": "Some of these results are doubtful; see the notes after them.", "substrate": {"formula": "CrN", "space_group": "Fm-3m", "lattice_lengths_A": [4.15, 4.15, 4.15], "face": "(100)", "cells_in_the_ending": 1, "outer_planes_before_relaxing": "Cr₂N₂, Cr₂N₂ at 2.1 Å", "on_the_relaxed_bare_face": "each element's outermost atom lies at a depth of 0.0 Å for N and 0.1 Å for Cr", "space_group_note": "The group is that without the spins. The cell was relaxed in a magnetic order of lower symmetry.", "hse06_gap_eV": 1.62, "r2scan_rvv10_gap_without_spin_orbit_coupling_eV": 0.29, "spin_orbit_coupling_included": false, "bare_ionisation_energy_eV": 4.92, "bare_electron_affinity_eV": 3.3}, "film": {"formula": "ZnF2", "space_group": "P4_2/mnm", "lattice_lengths_A": [4.683, 4.683, 3.132], "face": "(101)", "cells_in_the_ending": 1, "outer_planes_before_relaxing": "F₂, Zn₂ at 0.8 Å, F₂ at 1.6 Å, F₂ at 2.6 Å", "on_the_relaxed_bare_face": "each element's outermost atom lies at a depth of 0.0 Å for F and 0.8 Å for Zn", "note": "The lattice lengths are the unstrained crystal's, and the bare levels the strained film's.", "hse06_gap_eV": 6.15, "r2scan_rvv10_gap_without_spin_orbit_coupling_eV": 4.2, "spin_orbit_coupling_included": true, "bare_ionisation_energy_eV": 9.83, "bare_electron_affinity_eV": 3.67}, "fit": "2 cells of ZnF₂(101) on 3 of CrN(100), with [10-1] along [01-1], in 51.6 Å² and 216 atoms; the film is strained by +2.3% and −4.4% in the plane and +1.3% along its normal", "values": {"valence_offset_eV": -4.28, "conduction_offset_eV": 0.26, "work_of_separation_J_per_m2": 1.45, "shortest_distance_across_A": 2.01, "interface_dipole_eV": 0.63, "alignment": "straddling (type I), with the lower conduction edge in CrN and the higher valence edge in CrN"}, "standard_errors": {}, "definitions": {"valence_offset_eV": "The film's valence edge less the substrate's.", "conduction_offset_eV": "The film's conduction edge less the substrate's.", "work_of_separation_J_per_m2": "The energy to part the interface into two relaxed slabs, with the film still strained.", "shortest_distance_across_A": "The shortest distance between an atom of the substrate and one of the film.", "interface_dipole_eV": "How far joining raises the film's levels against the substrate's, from where a common vacuum level puts them."}, "search": ["the learned potential PET-MAD, with D3's dispersion, relaxed 32 placings, and has a work of separation of 1.68 J/m² for this one", "CrN ends, before relaxing and in one cell of its face, in Cr₂N₂, Cr₂N₂ at 2.1 Å", "ZnF₂ ends, before relaxing and in one cell of its face, in F₂, Zn₂ at 0.8 Å, F₂ at 1.6 Å, F₂ at 2.6 Å", "the potential has no spin, and was given Al in place of Cr", "in the search, magnetic CrN kept its bulk's structure throughout"], "other_endings": [], "bonding": "shortest distance across 2.01 Å (F–Cr, the film's atom first); contacts within 1.17 times their covalent radii and 0.7 Å of both atoms' shortest: F–Cr 11.6 per nm² at 2.01–2.12 Å, Zn–N 7.7 per nm² at 2.12–2.18 Å", "magnetism": ["bulk CrN is antiferromagnetic, with 2.8 µB on Cr, which came lowest from 3 collinear starts in VASP's r²SCAN before it was relaxed, by 23 meV for each magnetic atom; longer and non-collinear orders weren't tried, and the real crystal's may differ", "in our DFT code's spheres, which differ from VASP's, its magnetic atoms nearest the interface have 2.3 to 2.4 µB on Cr, against 2.3 µB on Cr at the bare face; inside the slab they have 2.3 to 2.4 µB on Cr", "CrN's cells are counted as magnetic ones, and its slab's moments needn't cancel", "with spins started as in the bulk, the joined cell has 0.0 µB, and its parts 0.0"], "moments_of_the_structures_atoms_bohr_magnetons": [2.42, -0.0, -2.42, 0.0, 2.35, 0.04, -2.35, -0.04, 2.37, -0.0, -2.37, 0.0, 2.36, -0.0, -2.36, 0.0, 2.36, 0.0, -2.36, -0.0, 2.36, 0.0, -2.36, -0.0, 2.37, 0.0, -2.37, -0.0, 2.36, -0.0, -2.33, 0.0, 2.36, 0.01, -2.36, 0.0, 2.26, -0.01, -2.35, 0.01, 2.35, -0.01, -2.35, -0.01, 2.42, -0.0, -2.42, 0.0, 2.35, 0.04, -2.35, -0.04, 2.37, -0.0, -2.37, 0.0, 2.36, -0.0, -2.36, 0.0, 2.36, 0.0, -2.36, -0.0, 2.37, 0.0, -2.37, -0.0, 2.37, -0.0, -2.37, 0.0, 2.37, -0.0, -2.37, 0.0, 2.36, -0.01, -2.36, 0.01, 2.35, -0.01, -2.35, 0.01, 2.33, -0.01, -2.32, 0.01, 2.42, -0.0, -2.42, 0.0, 2.35, 0.04, -2.35, -0.04, 2.37, -0.0, -2.37, 0.0, 2.36, -0.0, -2.36, 0.0, 2.36, 0.0, -2.36, -0.0, 2.36, 0.0, -2.36, -0.0, 2.37, 0.0, -2.37, -0.0, 2.33, 0.0, -2.36, -0.0, 2.35, -0.0, -2.35, -0.01, 2.35, -0.01, -2.26, 0.01, 2.32, 0.01, -2.33, 0.01, 0.0, -0.0, 0.0, -0.0, 0.0, -0.0, 0.0, -0.0, 0.0, 0.0, 0.0, -0.0, 0.0, -0.0, -0.0, 0.0, -0.0, -0.0, -0.0, -0.0, -0.0, 0.0, -0.0, -0.0, -0.0, -0.0, -0.0, 0.0, 0.0, -0.0, -0.0, 0.0, 0.0, -0.0, -0.0, -0.0, -0.0, 0.0, 0.0, -0.0, -0.0, 0.0, 0.0, 0.0, 0.0, 0.0, -0.0, 0.0, -0.0, 0.0, 0.0, -0.0, 0.0, -0.0, -0.0, 0.0, -0.0, 0.0, -0.0, -0.0, -0.0, -0.0, 0.0, -0.0, 0.0, -0.0, 0.0, -0.0, -0.0, 0.0, 0.0, -0.0, 0.0, -0.0, 0.0, -0.0, 0.0, 0.0, 0.0, -0.0, 0.0, -0.0, -0.0, 0.0], "structure": {"cell_A": [[0.0, 5.765, 0.0], [-8.956, 0.0, 0.0], [0.0, 0.0, 53.76]], "symbols": "Cr N Cr N Cr N Cr N Cr N Cr N Cr N Cr N Cr N Cr N Cr N Cr N Cr N Cr N Cr N Cr N Cr N Cr N Cr N Cr N Cr N Cr N Cr N Cr N Cr N Cr N Cr N Cr N Cr N Cr N Cr N Cr N Cr N Cr N Cr N Cr N Cr N Cr N Cr N Cr N Cr N Cr N Cr N Cr N Cr N Cr N Cr N Cr N Cr N Cr N Cr N Cr N Cr N Cr N Cr N Cr N Cr N Cr N Cr N Cr N Cr N Cr N Cr N Cr N Cr N Cr N F F Zn Zn F F F F Zn Zn F F F F Zn Zn F F F F Zn Zn F F F F Zn Zn F F F F Zn Zn F F F F Zn Zn F F F F Zn Zn F F F F Zn Zn F F F F Zn Zn F F F F Zn Zn F F F F Zn Zn F F F F Zn Zn F F F F Zn Zn F F", "substrate_atoms": 132, "positions_from_the_learned_potential_A": [[-2.99, 1.84, 6.92], [-4.48, 3.28, 6.92], [-2.99, 4.72, 6.92], [-4.48, 0.4, 6.92], [-4.48, 3.38, 9.0], [-2.99, 4.83, 9.0], [-4.48, 0.5, 9.0], [-2.99, 1.94, 9.0], [-2.99, 4.93, 11.07], [-4.48, 0.61, 11.07], [-2.99, 2.05, 11.07], [-4.48, 3.49, 11.07], [-4.48, 0.71, 13.14], [-2.99, 2.15, 13.14], [-4.48, 3.59, 13.14], [-2.99, 5.03, 13.14], [-2.99, 2.26, 15.21], [-4.48, 3.7, 15.21], [-2.99, 5.14, 15.21], [-4.48, 0.82, 15.21], [-4.48, 3.8, 17.29], [-2.99, 5.24, 17.29], [-4.48, 0.92, 17.29], [-2.99, 2.36, 17.29], [-2.99, 5.35, 19.36], [-4.48, 1.02, 19.36], [-2.99, 2.47, 19.36], [-4.48, 3.91, 19.36], [-4.48, 1.13, 21.43], [-2.99, 2.57, 21.43], [-4.48, 4.01, 21.43], [-2.99, 5.45, 21.43], [-2.99, 2.67, 23.5], [-4.48, 4.12, 23.5], [-2.99, 5.56, 23.5], [-4.48, 1.23, 23.5], [-4.48, 4.22, 25.58], [-2.99, 5.66, 25.58], [-4.48, 1.34, 25.58], [-2.99, 2.78, 25.58], [-5.97, -0.0, 27.65], [-4.48, 1.44, 27.65], [-5.97, 2.88, 27.65], [-4.48, 4.32, 27.65], [-0.0, 1.84, 6.92], [-1.49, 3.28, 6.92], [-0.0, 4.72, 6.92], [-1.49, 0.4, 6.92], [-1.49, 3.38, 9.0], [-0.0, 4.83, 9.0], [-1.49, 0.5, 9.0], [-0.0, 1.94, 9.0], [-0.0, 4.93, 11.07], [-1.49, 0.61, 11.07], [-0.0, 2.05, 11.07], [-1.49, 3.49, 11.07], [-1.49, 0.71, 13.14], [-0.0, 2.15, 13.14], [-1.49, 3.59, 13.14], [-0.0, 5.03, 13.14], [-0.0, 2.26, 15.21], [-1.49, 3.7, 15.21], [-0.0, 5.14, 15.21], [-1.49, 0.82, 15.21], [-1.49, 3.8, 17.29], [-0.0, 5.24, 17.29], [-1.49, 0.92, 17.29], [-0.0, 2.36, 17.29], [-0.0, 5.35, 19.36], [-1.49, 1.02, 19.36], [-0.0, 2.47, 19.36], [-1.49, 3.91, 19.36], [-1.49, 1.13, 21.43], [-0.0, 2.57, 21.43], [-1.49, 4.01, 21.43], [-0.0, 5.45, 21.43], [-0.0, 2.67, 23.5], [-1.49, 4.12, 23.5], [0.0, 5.56, 23.5], [-1.49, 1.23, 23.5], [-1.49, 4.22, 25.58], [0.0, 5.66, 25.58], [-1.49, 1.34, 25.58], [-0.0, 2.78, 25.58], [-2.99, -0.0, 27.65], [-1.49, 1.44, 27.65], [-2.99, 2.88, 27.65], [-1.49, 4.32, 27.65], [-5.97, 1.84, 6.92], [-7.46, 3.28, 6.92], [-5.97, 4.72, 6.92], [-7.46, 0.4, 6.92], [-7.46, 3.38, 9.0], [-5.97, 4.83, 9.0], [-7.46, 0.5, 9.0], [-5.97, 1.94, 9.0], [-5.97, 4.93, 11.07], [-7.46, 0.61, 11.07], [-5.97, 2.05, 11.07], [-7.46, 3.49, 11.07], [-7.46, 0.71, 13.14], [-5.97, 2.15, 13.14], [-7.46, 3.59, 13.14], [-5.97, 5.03, 13.14], [-5.97, 2.26, 15.21], [-7.46, 3.7, 15.21], [-5.97, 5.14, 15.21], [-7.46, 0.82, 15.21], [-7.46, 3.8, 17.29], [-5.97, 5.24, 17.29], [-7.46, 0.92, 17.29], [-5.97, 2.36, 17.29], [-5.97, 5.35, 19.36], [-7.46, 1.02, 19.36], [-5.97, 2.47, 19.36], [-7.46, 3.91, 19.36], [-7.46, 1.13, 21.43], [-5.97, 2.57, 21.43], [-7.46, 4.01, 21.43], [-5.97, 5.45, 21.43], [-5.97, 2.67, 23.5], [-7.46, 4.12, 23.5], [-5.97, 5.56, 23.5], [-7.46, 1.23, 23.5], [-7.46, 4.22, 25.58], [-5.97, 5.66, 25.58], [-7.46, 1.34, 25.58], [-5.97, 2.78, 25.58], [0.0, 0.0, 27.65], [-7.46, 1.44, 27.65], [-8.96, 2.88, 27.65], [-7.46, 4.32, 27.65], [-1.7, 4.77, 46.83], [-1.28, 1.89, 46.84], [-0.53, 0.3, 46.02], [-2.45, 3.19, 46.02], [-3.51, 1.47, 45.31], [-3.94, 4.36, 45.31], [-1.71, 3.01, 44.16], [-1.27, 0.12, 44.17], [-0.33, 4.24, 43.44], [-2.65, 1.36, 43.44], [-3.5, 5.48, 42.62], [-3.95, 2.6, 42.62], [-1.74, 1.3, 41.59], [-1.24, 4.19, 41.59], [-0.37, 2.51, 40.8], [-2.61, 5.39, 40.79], [-3.47, 3.71, 40.0], [-3.98, 0.83, 40.0], [-1.74, 5.29, 38.95], [-1.24, 2.41, 38.95], [-0.37, 0.73, 38.16], [-2.61, 3.61, 38.16], [-3.47, 1.93, 37.37], [-3.98, 4.82, 37.37], [-1.74, 3.51, 36.32], [-1.24, 0.63, 36.32], [-0.37, 4.71, 35.52], [-2.61, 1.83, 35.52], [-3.47, 0.15, 34.73], [-3.98, 3.03, 34.73], [-1.78, 1.67, 33.65], [-1.2, 4.55, 33.65], [-0.29, 2.87, 32.93], [-2.69, 5.75, 32.93], [-3.74, 4.36, 32.04], [-4.21, 1.48, 31.73], [-1.54, 0.12, 31.35], [-1.45, 3.01, 31.35], [-1.32, 1.49, 29.94], [-1.67, 4.37, 29.94], [-3.0, 2.8, 29.54], [-3.06, 0.03, 29.52], [-6.18, 4.77, 46.83], [-5.76, 1.89, 46.84], [-5.0, 0.3, 46.02], [-6.93, 3.19, 46.02], [-7.99, 1.47, 45.31], [-8.42, 4.36, 45.31], [-6.19, 3.01, 44.16], [-5.75, 0.12, 44.17], [-4.81, 4.24, 43.44], [-7.13, 1.36, 43.44], [-7.98, 5.48, 42.62], [-8.43, 2.6, 42.62], [-6.22, 1.3, 41.59], [-5.71, 4.19, 41.59], [-4.85, 2.51, 40.8], [-7.09, 5.39, 40.79], [-7.95, 3.71, 40.0], [-8.46, 0.83, 40.0], [-6.22, 5.29, 38.95], [-5.71, 2.41, 38.95], [-4.85, 0.73, 38.16], [-7.09, 3.61, 38.16], [-7.95, 1.93, 37.37], [-8.46, 4.82, 37.37], [-6.22, 3.51, 36.32], [-5.71, 0.63, 36.32], [-4.85, 4.71, 35.52], [-7.09, 1.83, 35.52], [-7.95, 0.15, 34.73], [-8.46, 3.03, 34.73], [-6.13, 1.73, 33.65], [-5.81, 4.62, 33.66], [-4.78, 2.99, 32.91], [-7.15, 0.1, 32.91], [-7.74, 4.35, 31.74], [-8.2, 1.47, 32.04], [-5.98, 5.76, 29.67], [-5.96, 2.88, 29.66], [-4.6, 1.42, 29.79], [-7.34, 4.3, 29.79], [-8.89, 2.91, 29.52], [-8.94, 5.68, 29.54]], "relaxed_positions_A": [[-2.99, 1.84, 6.92], [-4.48, 3.28, 6.92], [-2.99, 4.72, 6.92], [-4.48, 0.4, 6.92], [-4.48, 3.38, 9.0], [-2.99, 4.83, 9.0], [-4.48, 0.5, 9.0], [-2.99, 1.94, 9.0], [-2.99, 4.93, 11.07], [-4.48, 0.61, 11.07], [-2.99, 2.05, 11.07], [-4.48, 3.49, 11.07], [-4.48, 0.71, 13.14], [-2.99, 2.15, 13.14], [-4.48, 3.59, 13.14], [-2.99, 5.03, 13.14], [-2.99, 2.26, 15.21], [-4.48, 3.7, 15.21], [-2.99, 5.14, 15.21], [-4.48, 0.82, 15.21], [-4.48, 3.8, 17.29], [-2.99, 5.24, 17.29], [-4.48, 0.92, 17.29], [-2.99, 2.36, 17.29], [-2.99, 5.35, 19.36], [-4.48, 1.02, 19.36], [-2.99, 2.47, 19.36], [-4.48, 3.91, 19.36], [-4.48, 1.13, 21.43], [-2.99, 2.57, 21.43], [-4.48, 4.01, 21.43], [-2.99, 5.45, 21.43], [-2.98, 2.68, 23.5], [-4.48, 4.11, 23.46], [-2.99, 5.55, 23.5], [-4.48, 1.23, 23.5], [-4.48, 4.22, 25.54], [-2.97, 5.66, 25.57], [-4.48, 1.34, 25.56], [-2.98, 2.76, 25.58], [-5.97, 0.01, 27.59], [-4.5, 1.44, 27.65], [-5.97, 2.9, 27.59], [-4.49, 4.33, 27.52], [0.0, 1.84, 6.92], [-1.49, 3.28, 6.92], [0.0, 4.72, 6.92], [-1.49, 0.4, 6.92], [-1.49, 3.38, 9.0], [0.0, 4.83, 9.0], [-1.49, 0.5, 9.0], [0.0, 1.94, 9.0], [0.0, 4.93, 11.07], [-1.49, 0.61, 11.07], [0.0, 2.05, 11.07], [-1.49, 3.49, 11.07], [-1.49, 0.71, 13.14], [0.0, 2.15, 13.14], [-1.49, 3.59, 13.14], [0.0, 5.03, 13.14], [0.0, 2.26, 15.21], [-1.49, 3.7, 15.21], [0.0, 5.14, 15.21], [-1.49, 0.82, 15.21], [-1.49, 3.8, 17.29], [0.0, 5.24, 17.29], [-1.49, 0.92, 17.29], [0.0, 2.36, 17.29], [0.0, 5.35, 19.36], [-1.49, 1.02, 19.36], [0.0, 2.47, 19.36], [-1.49, 3.91, 19.36], [-1.49, 1.13, 21.43], [0.0, 2.57, 21.43], [-1.49, 4.01, 21.43], [0.0, 5.45, 21.43], [0.0, 2.67, 23.5], [-1.49, 4.11, 23.52], [-0.0, 5.56, 23.5], [-1.49, 1.23, 23.52], [-1.49, 4.22, 25.58], [-0.01, 5.64, 25.58], [-1.49, 1.34, 25.58], [-0.01, 2.77, 25.57], [-3.03, -0.0, 27.58], [-1.48, 1.44, 27.74], [-3.02, 2.92, 27.58], [-1.51, 4.32, 27.74], [-5.97, 1.84, 6.92], [-7.46, 3.28, 6.92], [-5.97, 4.72, 6.92], [-7.46, 0.4, 6.92], [-7.46, 3.38, 9.0], [-5.97, 4.83, 9.0], [-7.46, 0.5, 9.0], [-5.97, 1.94, 9.0], [-5.97, 4.93, 11.07], [-7.46, 0.61, 11.07], [-5.97, 2.05, 11.07], [-7.46, 3.49, 11.07], [-7.46, 0.71, 13.14], [-5.97, 2.15, 13.14], [-7.46, 3.59, 13.14], [-5.97, 5.03, 13.14], [-5.97, 2.26, 15.21], [-7.46, 3.7, 15.21], [-5.97, 5.14, 15.21], [-7.46, 0.82, 15.21], [-7.46, 3.8, 17.29], [-5.97, 5.24, 17.29], [-7.46, 0.92, 17.29], [-5.97, 2.36, 17.29], [-5.97, 5.35, 19.36], [-7.46, 1.02, 19.36], [-5.97, 2.47, 19.36], [-7.46, 3.91, 19.36], [-7.46, 1.13, 21.43], [-5.97, 2.57, 21.43], [-7.46, 4.01, 21.43], [-5.97, 5.45, 21.43], [-5.97, 2.67, 23.49], [-7.46, 4.11, 23.5], [-5.97, 5.55, 23.49], [-7.46, 1.23, 23.46], [-7.46, 4.22, 25.56], [-5.97, 5.65, 25.57], [-7.46, 1.34, 25.54], [-5.97, 2.77, 25.57], [0.03, 0.04, 27.58], [-7.45, 1.44, 27.52], [-8.91, 2.88, 27.58], [-7.45, 4.32, 27.65], [-1.7, 4.86, 46.81], [-1.29, 1.98, 46.81], [-0.53, 0.4, 45.99], [-2.46, 3.28, 45.99], [-3.52, 1.56, 45.29], [-3.94, 4.45, 45.29], [-1.71, 3.1, 44.14], [-1.28, 0.21, 44.14], [-0.33, 4.33, 43.41], [-2.65, 1.45, 43.41], [-3.5, 5.58, 42.6], [-3.96, 2.69, 42.6], [-1.74, 1.4, 41.57], [-1.24, 4.28, 41.56], [-0.37, 2.6, 40.77], [-2.61, 5.49, 40.77], [-3.48, 3.8, 39.98], [-3.98, 0.92, 39.98], [-1.74, 5.38, 38.93], [-1.24, 2.5, 38.93], [-0.37, 0.82, 38.14], [-2.61, 3.7, 38.13], [-3.48, 2.02, 37.34], [-3.98, 4.91, 37.34], [-1.74, 3.6, 36.29], [-1.24, 0.72, 36.29], [-0.37, 4.81, 35.5], [-2.61, 1.92, 35.5], [-3.48, 0.24, 34.71], [-3.98, 3.13, 34.71], [-1.77, 1.8, 33.66], [-1.21, 4.69, 33.66], [-0.28, 3.01, 32.87], [-2.7, 5.89, 32.87], [-3.78, 4.47, 32.07], [-4.22, 1.49, 31.82], [-1.54, 0.28, 31.33], [-1.44, 3.16, 31.33], [-1.33, 1.55, 29.86], [-1.65, 4.43, 29.86], [-3.08, 2.82, 29.6], [-3.18, -0.03, 29.58], [-6.18, 4.86, 46.81], [-5.76, 1.98, 46.81], [-5.01, 0.4, 45.99], [-6.94, 3.28, 45.99], [-7.99, 1.56, 45.29], [-8.42, 4.45, 45.29], [-6.19, 3.1, 44.14], [-5.76, 0.21, 44.14], [-4.81, 4.33, 43.41], [-7.13, 1.45, 43.41], [-7.98, 5.58, 42.6], [-8.44, 2.69, 42.6], [-6.22, 1.4, 41.57], [-5.72, 4.28, 41.56], [-4.85, 2.6, 40.77], [-7.09, 5.49, 40.77], [-7.96, 3.8, 39.98], [-8.46, 0.92, 39.98], [-6.22, 5.38, 38.93], [-5.72, 2.5, 38.93], [-4.85, 0.82, 38.14], [-7.09, 3.7, 38.13], [-7.96, 2.02, 37.34], [-8.46, 4.91, 37.34], [-6.22, 3.6, 36.29], [-5.72, 0.72, 36.29], [-4.85, 4.81, 35.5], [-7.09, 1.92, 35.5], [-7.96, 0.24, 34.71], [-8.46, 3.13, 34.71], [-6.12, 1.83, 33.67], [-5.81, 4.72, 33.67], [-4.79, 3.07, 32.88], [-7.15, 0.19, 32.88], [-7.72, 4.38, 31.82], [-8.16, 1.58, 32.06], [-6.01, 5.79, 29.72], [-5.93, 2.91, 29.72], [-4.59, 1.43, 29.84], [-7.35, 4.31, 29.83], [-8.76, 2.86, 29.58], [-8.86, 5.7, 29.6]], "largest_force_eV_per_A": 0.111}, "notes_on_the_results": {"warnings": ["The joined cell has rearranged, moving an atom of F in ZnF₂ by 1.3 Å, and another search could end elsewhere."]}, "run_times": ["structure search with the learned potential PET-MAD and D3 (216 atoms): 703 s on 16 vCPUs (AMD EPYC).", "r²SCAN+rVV10 potentials and edges of a bulk crystal in our DFT code, 2 runs (4 to 6 atoms): 5 s each on 16 vCPUs (AMD EPYC).", "HSE06 band edges of a bulk crystal in our DFT code, 2 runs (4 to 6 atoms): 7 to 26 s each on 16 vCPUs (AMD EPYC, Intel Xeon).", "r²SCAN+rVV10 relaxation of a slab in our DFT code (216 atoms): 3,838 s on 60 vCPUs (Intel Xeon).", "r²SCAN+rVV10 single point of a slab in our DFT code (216 atoms): 349 s on 60 vCPUs (AMD EPYC).", "r²SCAN+rVV10 relaxation of a slab in our DFT code, 2 runs (84 to 132 atoms): 47 to 318 s each on 16 vCPUs (AMD EPYC).", "r²SCAN+rVV10 single point of a slab in our DFT code, 2 runs (84 to 132 atoms): 40 to 125 s each on 16 vCPUs (AMD EPYC)."]}